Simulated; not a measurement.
{"formula": "SrNb4O11", "space_group": "P6_322", "property": "second-order optical susceptibility", "method": {"name": "the symmetry of the structure as r²SCAN relaxed it, within 0.03 Å", "program": "dft", "known_error": "It is exact for that structure, but the relaxation can lose a weak distortion, and can't find one that the starting structure's symmetry forbids."}, "notes": ["It is zero at low frequency, since the point group allows only d₁₄ = −d₂₅, which Kleinman's symmetry forbids there. At higher frequencies d₁₄ needn't be zero.", "The remaining notes are on the crystal's structure and ground state.", "In a wide-gap oxide of Ti, V, Nb, Ta, Mo or W, the gap in r²SCAN is typically 0 to 15% below the measured edge of absorption, by our tests."], "caution": "The crystal's structure or ground state is in some doubt; see the notes after the results.", "values": {"powder_d_pm_per_V": 0.0, "largest_d_with_pump_and_harmonic_polarised_alike_pm_per_V": 0.0}, "structure": {"cell": {"a": 6.28, "c": 12.35}, "sites": [["Sr", "2c", "1/3", "2/3", 0.25], ["Nb", "2d", "1/3", "2/3", 0.75], ["Nb", "6g", 0.6446, 0, 0], ["O", "4f", "1/3", "2/3", 0.0346], ["O", "6g", 0.2425, 0, 0], ["O", "12i", 0.0626, 0.4367, 0.6538]], "relaxed_in": "r²SCAN", "starting_structure": "a guess, made by putting other elements into another crystal's structure, and relaxing or resizing it with learned potentials"}, "ground_state": {"method": "r²SCAN", "program": "dft", "energy_above_hull_meV_per_atom": 0, "magnetic_order": "none"}, "notes_on_the_results": {"notes": ["The remaining notes are on the crystal's structure and ground state.", "In a separate calculation of its elastic constants at 0 K, a strain lowered the structure's energy, so it came out mechanically unstable. These values are for it undistorted."]}}